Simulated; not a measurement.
{"formula": "K2Pd(SO4)2", "space_group": "P-1", "property": "effective masses", "method": {"name": "r²SCAN without spin–orbit coupling or phonons, as the bare bands' conductivity masses, averaged over each edge's carriers at 300 K", "program": "The DFT code and BoltzTraP2 26.3.1"}, "notes": ["A carrier's mass is the harmonic mean over directions.", "The distance to the next band is the least at one k-point, among the states within 0.1 eV of the edge.", "Values are capped at 50 mₑ. A heavier mass is only rough, and the interpolation's noise can make it far too light.", "Coordinates of k are in the reciprocal axes of the conventional cell.", "The remaining notes are on the crystal's structure and ground state.", "In our tests on compounds of Rh, Ir, Pd, Pt or Au with oxygen or a halogen, the gap in r²SCAN was typically 30 to 50% narrower than HSE06's, which may itself be too wide."], "caution": "Some of these results are doubtful; see the notes after them.", "values": {"electron_mass_mₑ": 6.2, "electron_masses_by_direction_mₑ": {"at 2° from a": 2.1, "at 12° from [01−1]": "over 50", "at 8° from [1−1−1]": "over 50"}, "electron_density_of_states_mass_mₑ": 12, "effective_density_of_conduction_states_at_300_K_per_cm3": 1.1e+21, "conduction_bottom_at": "zone-boundary point k = (0.5, 0.5, 0.5)", "distance_to_the_next_conduction_band_eV": 3.85, "hole_mass_mₑ": 8.8, "hole_masses_by_direction_mₑ": {"at 2° from a": 3.1, "at 9° from the normal to the ac plane": "over 50", "at 3° from the normal to the ab plane": "over 50"}, "hole_density_of_states_mass_mₑ": 13, "effective_density_of_valence_states_at_300_K_per_cm3": 1.1e+21, "valence_top_at": "zone-boundary point k = (0.5, 0, 0.5)", "distance_to_the_next_valence_band_eV": 0.09}, "structure": {"cell": {"a": 4.935, "b": 6.888, "c": 7.079, "alpha": 75.77, "beta": 83.42, "gamma": 68.19}, "sites": [["K", "2i", 0.3459, 0.3226, 0.2968], ["Pd", "1a", 0, 0, 0], ["S", "2i", 0.3942, 0.2599, 0.7961], ["O", "2i", 0.2124, 0.2058, 0.9745], ["O", "2i", 0.2461, 0.4787, 0.6887], ["O", "2i", 0.336, 0.7371, 0.122], ["O", "2i", 0.4669, 0.1025, 0.677]], "relaxed_in": "r²SCAN", "starting_structure": "a guess, made by putting other elements into another crystal's structure, and relaxing or resizing it with learned potentials"}, "ground_state": {"method": "r²SCAN", "program": "dft", "energy_above_hull_meV_per_atom": 0, "magnetic_order": "none"}, "notes_on_the_results": {"notes": ["Electrons, whose edge lies at the zone-boundary point k = (0.5, 0.5, 0.5): 2.13 mₑ at 2° from a, 70 at 12° from [01−1] and 600 at 8° from [1−1−1], with a harmonic mean of 6.17. Their density-of-states mass, with all bands and valleys, is 12.4 mₑ. At the edge's own wavevector, the next band lies 4.10 eV higher. Among the states within 0.1 eV of the edge, that vertical distance falls to about 3.85 eV.", "Holes, whose edge lies at the zone-boundary point k = (0.5, 0, 0.5): 3.07 mₑ at 2° from a, 78 at 9° from the normal to the ac plane and 770 at 3° from the normal to the ab plane, with a harmonic mean of 8.82. Their density-of-states mass, with all bands and valleys, is 12.8 mₑ. At the edge's own wavevector, the next band lies 0.18 eV lower. Among the states within 0.1 eV of the edge, that vertical distance falls to about 0.09 eV.", "The gap of these bands, 2.08 eV, is well under HSE06's with spin–orbit coupling, 3.68, so their edges may be other states than the real ones, or have other shapes."], "on_the_method": {"known_error": "We have no test on bands as narrow as its electrons' and holes', whose masses depend strongly on the functional, and whose real carriers often hop as small polarons."}}, "run_times": {"this_property": ["r²SCAN single point with band energies, 4 runs (13 atoms, 48 k-points): from 6 s (bands at 136 k-points) to 21 s (bands at 320 k-points) on 16 vCPUs, summing to 46 s.", "BoltzTraP2, band interpolation and Boltzmann transport (13 atoms, 4 bands, 384 irreducible k-points): 5 s on 4 vCPUs (AMD EPYC).", "Together these used 13 vCPU-minutes."]}}